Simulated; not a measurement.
{"property": "nucleation of a metal on a surface: a small cluster", "metal": "W", "atoms": 2, "substrate": "Mo(110), with half a layer of O in threefold hollows (2×1)", "series": ["W clusters on Mo(110), with half a layer of O in threefold hollows (2×1), by the number of atoms", "Clusters of 2 atoms on Mo(110), with half a layer of O in threefold hollows (2×1), by the metal", "Clusters of 2 W atoms, by the substrate"], "slab": "The slab was cut from the bulk crystal, with 4 atomic layers. The lowest 2 are held at the bulk's places. Its cell has 72 atoms. The pattern of O is borrowed from W(110).", "method": "Plane-wave PAW DFT, with a dipole correction, a 3×3 k-mesh and 0.15 eV of Gaussian smearing, from which the energies are extrapolated to none. r²SCAN+rVV10 (cutoff 570 eV) chose the structures. RPBE (510 eV) and PBEsol (510 eV) relaxed those again wherever they give a value, with no wider search. All are on r²SCAN+rVV10's lattice. In the DFT code each final energy had a search for lower electronic states with collinear spins, which doesn't try every magnetic order. There is no spin–orbit, zero-point or thermal term, and no vibrations were calculated. The free atom is in each method's lowest state, which needn't be the real atom's.", "search": "The learned potentials PET-MAD-S v1.6.0 and PET-OMat-S v1.0.0 (with D3) and a third one relaxed 430 random, grown and altered starts, and any that split or came within 4.3 Å of its periodic image was dropped. r²SCAN+rVV10 at 450 eV on a 2×2 k-mesh shifted off Γ began to relax 8 of their low structures, and went on with 1, of which 1 had the full settings. A potential also chose some of the relaxations' steps, but every structure here ends on DFT's own forces (at most 0.06 eV/Å, or 0.08 in the other relaxed methods). In RPBE the lone adatom is a lower one, at another site or spin than the one that is printed, from a separate search for its diffusion in the same cell. The clusters had no such search, so that is left out of the agreement on the binding's sign.", "definitions": "On the learned potentials most of this metal's clusters break bonds of this surface, so flat and heaped ones aren't compared. The energies are of the lowest structure that was met by relaxing clusters onto the surface, and include any reaction, so the binding against free atoms is only a lower bound. A positive binding is a gain.", "known_errors": "This method missed our own marks against measurements. In r²SCAN+rVV10, dimers' binding on metals had a median error of 47% (0.09 eV; always guessing the measured median gives 34%), too strong in 6 of 14, with the right sign in 10 of 11 changes over 0.1 eV. Lone atoms' binding, nearly all on metals, had a median error of 26% (0.53 eV; always guessing the measured median gives 15%), too strong in 21 of 26, with the right sign in 48 of 62 changes over 0.1 eV. Whether the flat cluster of six is the lower gave the observed wetting in 50 of 59 pairs, and wrongly said 'wets' in 9 and 'does not wet' in 0, while guessing that metals alone are wetted gets 50. No nitride, silica or passivated face was among these. A search of twice the effort from another seed, on 5 random pairs of this sort, ended over 0.1 eV lower for 3 of 10 structures and as much higher for 1 (by at most 0.6 eV, or 4% of that one's binding against free atoms).", "doubts": ["Some of these results are doubtful; see the notes after them."], "energies_eV": {"binding per atom, against lone adatoms": {"r²SCAN+rVV10": 1.12, "RPBE": 0.9, "PBEsol": 1.11}, "energy per atom over the bulk metal": {"r²SCAN+rVV10": 1.43, "RPBE": 1.13, "PBEsol": 1.36}, "binding per atom, against free atoms": {"r²SCAN+rVV10": 6.93, "RPBE": 6.53, "PBEsol": 7.78}}, "agreement_on_the_sign": {"binding per atom, against lone adatoms": "all 2 methods agree"}, "structures_in_r²SCAN+rVV10": {"surface_cell_ang": [[10.89, 0.0], [-3.63, 10.27]], "lowest": {"shape": "a line", "distances_between_neighbours_ang": [2.83], "each_atom's_nearest_in_the_slab_ang": ["O 1.79, O 1.90", "O 1.91, O 2.01"], "heights_over_the_clean_slab's_highest_atom_but_H_ang": [0.91, 0.72], "slab_bonds_parted": {"Mo–O": 5}, "largest_move_of_a_slab_atom_but_H_ang": 2.24, "bader_charge_e": 1.86, "atoms'_Hirshfeld_moments_muB": [0.0, 0.0], "moment_of_the_cell_muB": 0.0, "work_function_eV": 4.97, "binding_within_the_cluster_lifted_off_and_frozen_eV": 2.04, "binding_of_that_frozen_cluster_to_the_slab_eV": 11.81, "distance_to_its_periodic_image_ang": 8.1, "atoms_from_its_middle_ang": ["W 0.55 -1.30 0.10", "W -0.55 1.30 -0.09"], "nearest_slab_atoms_ang": ["O 2.05 -2.25 0.30", "O -0.30 -0.05 1.24", "O -0.84 3.21 -0.64", "Mo -1.37 -0.04 -2.00", "Mo 1.39 -0.04 -1.96", "Mo 0.57 2.50 -2.06", "Mo -0.53 -2.59 -1.99", "Mo -2.33 2.53 -2.01", "Mo 2.35 -2.69 -1.71"]}}, "lone_adatom": {"binding_against_the_free_atom_eV": {"r²SCAN+rVV10": 5.8, "RPBE": 5.63, "PBEsol": 6.67}, "in_r²SCAN+rVV10": {"each_atom's_nearest_in_the_slab_ang": ["O 1.78, O 2.00"], "heights_over_the_clean_slab's_highest_atom_but_H_ang": [0.73], "slab_bonds_parted": {"Mo–O": 2}, "largest_move_of_a_slab_atom_but_H_ang": 1.63, "bader_charge_e": 0.97, "atoms'_Hirshfeld_moments_muB": [0.0], "moment_of_the_cell_muB": 0.0, "work_function_eV": 4.86}}, "free_atom's_unpaired_electrons": {"r²SCAN+rVV10": 6.0, "RPBE": 6.0, "PBEsol": 6.0}, "bulk_metal_cohesive_energy_eV": {"r²SCAN+rVV10": 8.35, "RPBE": 7.66, "PBEsol": 9.14}, "clean_slab_in_r²SCAN+rVV10": {"work_function_eV": 5.16}, "notes_on_the_results": {"doubts": ["On the learned potentials, bonds of the slab parted under 94% of the clusters of four that were let down on it. Such structures are many, so a lower one may well have been missed, for the lone adatom too."]}, "run_times": ["relaxations with a learned potential, and not DFT, 3 runs (73 to 74 atoms): 6 to 13 s each on one shared H100.", "search for a cluster's structures on the learned potential PET-MAD-S v1.6.0, 2 runs (73 to 74 atoms): 293 to 499 s each on 8 vCPUs (AMD EPYC, Intel Xeon).", "search for a cluster's structures on the learned potential PET-OMat-S v1.0.0, 2 runs (73 to 74 atoms): 716 to 1,125 s each on 8 vCPUs (AMD EPYC).", "r²SCAN+rVV10 points of a first look at a cluster, in the DFT code, 10 runs (73 to 74 atoms): 202 to 685 s each on 8 vCPUs (AMD EPYC, AMD EPYC 9755, Intel Xeon).", "r²SCAN+rVV10 points of a first look at a cluster (first steps chosen on PET-MAD-S v1.6.0, corrected to them), in the DFT code, 3 runs (73 to 74 atoms): 371 to 528 s each on 8 vCPUs (AMD EPYC, AMD EPYC 9755, Intel Xeon).", "r²SCAN+rVV10 points of a first look at a cluster (first steps chosen on PET-OMat-S v1.0.0, corrected to them), in the DFT code, 3 runs (73 to 74 atoms): 306 to 606 s each on 8 vCPUs (AMD EPYC 9755, Intel Xeon).", "r²SCAN+rVV10 points that relax a cluster, with the search for lower states (first steps chosen on PET-MAD-S v1.6.0, corrected to them), in the DFT code (74 atoms): 942 s on 16 vCPUs (AMD EPYC).", "RPBE points that relax a cluster, with the search for lower states (first steps chosen on PET-MAD-S v1.6.0, corrected to them), in the DFT code (74 atoms): 793 s on 16 vCPUs (Intel Xeon).", "PBEsol points that relax a cluster, with the search for lower states (first steps chosen on PET-MAD-S v1.6.0, corrected to them), in the DFT code (74 atoms): 344 s on 16 vCPUs (AMD EPYC).", "r²SCAN+rVV10 single points of a cluster lifted off its slab, with the search for lower states, in the DFT code (2 atoms): 149 s on 8 vCPUs (AMD EPYC 9755).", "r²SCAN+rVV10 relaxation of a clean slab (72 atoms): 692 s on 16 vCPUs (AMD EPYC).", "test of whether clusters break a slab's bonds, on the learned potential PET-MAD-S v1.6.0 (76 atoms): 151 s on 4 vCPUs (Intel Xeon).", "test of whether clusters break a slab's bonds, on the learned potential PET-OMat-S v1.0.0 (76 atoms): 272 s on 4 vCPUs (AMD EPYC).", "drawing of a cluster's random starts, 5 runs (73 to 75 atoms): 3 to 5 s each on 4 vCPUs (AMD EPYC, Intel Xeon).", "r²SCAN+rVV10 points that relax a cluster, with the search for lower states, in the DFT code (73 atoms): 5,057 s on 16 vCPUs (Intel Xeon).", "RPBE relaxation of a clean slab, 2 runs (72 atoms): 84 to 401 s each on 16 vCPUs (AMD EPYC).", "RPBE points that relax a cluster, with the search for lower states, in the DFT code (73 atoms): 752 s on 16 vCPUs (AMD EPYC 9755).", "PBEsol relaxation of a clean slab, 2 runs (72 atoms): 57 to 295 s each on 16 vCPUs (AMD EPYC).", "PBEsol points that relax a cluster, with the search for lower states, in the DFT code (73 atoms): 1,043 s on 16 vCPUs (Intel Xeon Platinum 8259CL).", "r²SCAN+rVV10 single point of a clean slab, with the search for lower states, in the DFT code (72 atoms): 1,004 s on 16 vCPUs (Intel Xeon).", "r²SCAN+rVV10 states of a free atom in the DFT code (1 atoms): 43 s on 8 vCPUs (AMD EPYC).", "r²SCAN+rVV10 relaxation of a bulk metal in the DFT code (1 atoms): 11 s on 8 vCPUs (AMD EPYC).", "RPBE single point of a clean slab, with the search for lower states, in the DFT code (72 atoms): 368 s on 16 vCPUs (AMD EPYC).", "RPBE states of a free atom in the DFT code (1 atoms): 16 s on 8 vCPUs (AMD EPYC).", "RPBE relaxation of a bulk metal in the DFT code (1 atoms): 8 s on 8 vCPUs (AMD EPYC).", "PBEsol single point of a clean slab, with the search for lower states, in the DFT code (72 atoms): 280 s on 16 vCPUs (AMD EPYC).", "PBEsol states of a free atom in the DFT code (1 atoms): 14 s on 8 vCPUs (AMD EPYC).", "PBEsol relaxation of a bulk metal in the DFT code (1 atoms): 8 s on 8 vCPUs (AMD EPYC)."]}